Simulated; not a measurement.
{"formula": "Sn2B2O5", "space_group": "P1", "property": "Bader charges", "method": {"name": "r²SCAN, with Bader's analysis of the density", "program": "our DFT code", "known_error": "In our tests on over 100 crystals, our DFT code's and VASP's mean charges of an element differed by 0.01 e in the median, and by about 0.3 e at most, in perchlorates, where our DFT code's match a calculation with all the electrons."}, "notes": ["Sites are numbered by element in the order of the structure's list, and are given only where an element's atoms differ by 0.05 e or more.", "A Bader charge is not an oxidation state: in a salt it's usually smaller, and in an alloy it also counts how the atoms share the space.", "Our own script averages the atoms' charges, and gives any maximum of the density on a bond between two like atoms of a non-metal or metalloid to those atoms.", "The values leave out spin–orbit coupling.", "The remaining notes are on the crystal's structure and ground state.", "The gap in r²SCAN is typically 20 to 30% too narrow, by our tests."], "values": {"mean_charges_e": {"Sn": 1.43, "B": 2.43, "O": -1.54}, "charges_of_unlike_sites_e": {"O1": -1.47, "O2": -1.46, "O3": -1.63, "O4": -1.64, "O5": -1.6, "O6": -1.57, "O7": -1.58, "O8": -1.65, "O9": -1.53, "O10": -1.64, "O11": -1.58, "O12": -1.45, "O13": -1.46, "O14": -1.32, "O15": -1.55}, "mean_basin_volumes_Å3": {"Sn": 23.5, "B": 1.3, "O": 13.5}}, "structure": {"cell": {"a": 6.851, "b": 7.158, "c": 7.808, "alpha": 76.76, "beta": 77.17, "gamma": 72.99}, "sites": [["Sn", "1a", 0, 0, 0], ["Sn", "1a", 0.003, 0.0504, 0.5154], ["Sn", "1a", 0.1807, 0.5266, 0.3263], ["Sn", "1a", 0.5665, 0.9472, 0.8605], ["Sn", "1a", 0.6698, 0.468, 0.648], ["Sn", "1a", 0.7456, 0.4684, 0.179], ["B", "1a", 0.0379, 0.6313, 0.7962], ["B", "1a", 0.1864, 0.2974, 0.6969], ["B", "1a", 0.1968, 0.3375, 1.0013], ["B", "1a", 0.4974, 0.8446, 0.3984], ["B", "1a", 0.5226, 0.1455, 0.1619], ["B", "1a", 0.533, 0.1466, 0.4837], ["O", "1a", 0.0143, 0.259, 0.0804], ["O", "1a", 0.0453, 0.1679, 0.7296], ["O", "1a", 0.0676, 0.5101, 0.6732], ["O", "1a", 0.1181, 0.5547, 0.9507], ["O", "1a", 0.3061, 0.2517, 0.8409], ["O", "1a", 0.3227, 0.2792, 0.521], ["O", "1a", 0.3335, 0.3052, 0.1322], ["O", "1a", 0.4745, 0.9525, 0.2322], ["O", "1a", 0.5006, 0.6479, 0.4407], ["O", "1a", 0.5268, 0.9387, 0.5238], ["O", "1a", 0.6173, 0.2021, 0.2935], ["O", "1a", 0.6654, 0.1646, 0.6024], ["O", "1a", 0.6719, 0.1241, 0.9962], ["O", "1a", 0.903, 0.4072, 0.4052], ["O", "1a", 0.9259, 0.8256, 0.7657]], "relaxed_in": "r²SCAN", "starting_structure": "a guess, made by putting other elements into another crystal's structure, and relaxing or resizing it with learned potentials"}, "ground_state": {"method": "r²SCAN", "program": "our DFT code", "energy_above_hull_meV_per_atom": 31, "magnetic_order": "none"}, "run_times": {"this_property": ["Our DFT code, r²SCAN single point with Bader charges (27 atoms, 120 k-points): 42 s on 16 vCPUs (AMD EPYC)."]}}